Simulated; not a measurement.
{"material": "P4/nmm PbBrF(001) on P6₃/m Si₃N₄(10-10)", "family": "junctions of semiconductors and insulators", "design": {"substrate": "Si3N4", "film": "PbBrF", "fit": 1}, "method": "One abrupt interface between two stoichiometric slabs in vacuum, at 0 K, with the film strained to the substrate. Indices are on the axes of each space group's standard setting. Each crystal was relaxed beforehand in r²SCAN+rVV10 in VASP. The learned potential PET-MAD ranked its faces and endings, and with D3 chose the arrangement, and but for magnetic metals and some other magnets set the film's thinning and inner displacements and each slab's far face, which DFT holds as they are. r²SCAN+rVV10 in our DFT code (PAW, 480 eV, dipole correction) relaxed up to 6 Å on each side of the interface, and the same atoms of each slab alone, for up to three pairs of endings. The values are those of the pair with the highest work of separation less the cost of its two cuts, which is the potential's less what the bare slabs gain in DFT. Band edges are those of the unstrained bulk crystals in HSE06, plus any spin–orbit shift, lined up by the atoms' potentials in each slab's middle, and followed to the interface along any field there. The spin–orbit shifts of PbBrF are HSE06's own, on that build. They're how far the whole zone's edges move, against the mean potential, when the coupling is turned on.", "check_against_measurements": {"summary": "The valence offsets were compared with published measurements on 103 pairs, whatever face was measured, and the conduction offsets on 40, many of them derived from measured gaps. They were 0.91 and 0.93 eV off (root mean square). Half of the valence offsets were within 0.38 eV, but 19 missed by over 1 eV, and the worst by 3.9 eV. Sorted afterwards, those with a face that is said to be made neutral by a partly filled plane, or with a warning of a field, did no better than predicting no change, and those with a gap of over 6 eV were about 1.2 eV off. The work and the dipole are unchecked. About a fifth of the library was added after this comparison: most of its magnets, ordered alloys and semimetals, every crystal of over 24 atoms, and those with Pr, Nd or a noble gas.", "properties": {"valence offset": {"bar": "missed, with a mean error in a change of 0.92 eV, against a bar of 0.35 and 1.76 for predicting no change", "least_change_taken_as_resolved": "0.95 eV"}, "conduction offset": {"bar": "missed, with a mean error in a change of 0.70 eV, against a bar of 0.35 and 1.42 for predicting no change", "least_change_taken_as_resolved": "0.95 eV"}}}, "warnings": ["Nothing tests how far the two crystals would react in time, or whether this interface could be grown. Other faces, endings or oxygen contents can give very different values."], "caution": "Some of these results are doubtful; see the notes after them.", "substrate": {"formula": "Si3N4", "space_group": "P6_3/m", "lattice_lengths_A": [7.597, 7.597, 2.903], "face": "(10-10)", "cells_in_the_ending": 1, "outer_planes_before_relaxing": "Si, N₃ at 0.6 Å, Si at 1.1 Å, Si at 1.5 Å", "on_the_relaxed_bare_face": "each element's outermost atom lies at a depth of 0.0 Å for N and 0.1 Å for Si", "hse06_gap_eV": 5.78, "r2scan_rvv10_gap_without_spin_orbit_coupling_eV": 4.97, "spin_orbit_coupling_included": false, "bare_ionisation_energy_eV": 7.53, "bare_electron_affinity_eV": 1.75}, "film": {"formula": "PbBrF", "space_group": "P4/nmm", "lattice_lengths_A": [4.174, 4.174, 7.55], "face": "(001)", "cells_in_the_ending": 1, "outer_planes_before_relaxing": "Br, Pb at 1.2 Å, F₂ at 2.6 Å", "on_the_relaxed_bare_face": "each element's outermost atom lies at a depth of 0.0 Å for Br, 1.3 Å for Pb and 2.7 Å for F", "note": "The lattice lengths are the unstrained crystal's, and the bare levels the strained film's.", "hse06_gap_eV": 3.18, "r2scan_rvv10_gap_without_spin_orbit_coupling_eV": 2.93, "spin_orbit_coupling_included": true, "bare_ionisation_energy_eV": 7.62, "bare_electron_affinity_eV": 4.43}, "fit": "5 cells of PbBrF(001) on 4 of Si₃N₄(10-10), with [110] along [0001], in 88.2 Å² and 258 atoms; the film is strained by +2.9% and −1.7% in the plane and −0.6% along its normal", "values": {"valence_offset_eV": -1.32, "conduction_offset_eV": -3.93, "work_of_separation_J_per_m2": 0.44, "shortest_distance_across_A": 2.48, "interface_dipole_eV": -1.24, "alignment": "staggered (type II), with the lower conduction edge in PbBrF and the higher valence edge in Si₃N₄"}, "standard_errors": {}, "definitions": {"valence_offset_eV": "The film's valence edge less the substrate's.", "conduction_offset_eV": "The film's conduction edge less the substrate's.", "work_of_separation_J_per_m2": "The energy to part the interface into two relaxed slabs, with the film still strained.", "shortest_distance_across_A": "The shortest distance between an atom of the substrate and one of the film.", "interface_dipole_eV": "How far joining raises the film's levels against the substrate's, from where a common vacuum level puts them."}, "search": ["the learned potential PET-MAD, with D3's dispersion, relaxed 32 placings, and has a work of separation of 0.46 J/m² for this one", "Si₃N₄ ends, before relaxing and in one cell of its face, in Si, N₃ at 0.6 Å, Si at 1.1 Å, Si at 1.5 Å", "PbBrF ends, before relaxing and in one cell of its face, in Br, Pb at 1.2 Å, F₂ at 2.6 Å"], "other_endings": [], "bonding": "shortest distance across 2.48 Å (Br–Si, the film's atom first); contacts within 1.17 times their covalent radii and 0.7 Å of both atoms' shortest: Br–Si 2.3 per nm² at 2.48–2.50 Å", "structure": {"cell_A": [[-5.805, 0.0, 0.0], [-2.903, -15.194, 0.0], [0.0, 0.0, 56.0]], "symbols": "Si N N N Si Si N N Si Si N N N Si Si N N N Si Si N N Si Si N N N Si Si N N N Si Si N N Si Si N N N Si Si N N N Si Si N N Si Si N N N Si Si N N N Si Si N N Si Si N N N Si Si N N N Si Si N N Si Si N N N Si Si N N N Si Si N N Si Si N N N Si Si N N N Si Si N N Si Si N N N Si Si N N N Si Si N N Si Si N N N Si Si N N N Si Si N N Si Si N N N Si Si N N N Si Si N N Si Si N N N Si Si N N N Si Si N N Si Si N N N Si Br Pb F F Pb Br Br Pb F F Pb Br Br Pb F F Pb Br Br Pb F F Pb Br Br Pb F F Pb Br Br Pb F F Pb Br Br Pb F F Pb Br Br Pb F F Pb Br Br Pb F F Pb Br Br Pb F F Pb Br Br Pb F F Pb Br Br Pb F F Pb Br Br Pb F F Pb Br Br Pb F F Pb Br Br Pb F F Pb Br", "substrate_atoms": 168, "positions_from_the_learned_potential_A": [[-5.08, -0.23, 7.78], [-3.63, -3.8, 7.61], [-3.63, -1.03, 7.72], [-5.08, -6.21, 7.91], [-3.63, -5.27, 8.31], [-3.63, -2.59, 8.68], [-5.08, -2.32, 9.63], [-3.63, -5.25, 10.07], [-5.08, -5.19, 11.01], [-5.08, -2.2, 11.37], [-3.63, -1.36, 11.81], [-5.08, -6.58, 12.03], [-5.08, -3.79, 12.03], [-3.63, -7.38, 12.52], [-5.08, -4.01, 13.76], [-3.63, -0.0, 14.24], [-3.63, -4.82, 14.26], [-5.08, -2.43, 14.46], [-3.63, -1.59, 14.91], [-3.63, -6.22, 15.28], [-5.08, -6.19, 16.23], [-3.63, -1.41, 16.63], [-5.08, -1.38, 17.58], [-5.08, -6.0, 17.95], [-3.63, -5.17, 18.4], [-5.08, -2.78, 18.6], [-5.08, -7.6, 18.62], [-3.63, -3.58, 19.1], [-5.08, -0.22, 20.34], [-3.63, -3.84, 20.84], [-3.63, -1.02, 20.79], [-5.09, -6.25, 21.09], [-3.63, -5.43, 21.53], [-3.63, -2.41, 21.8], [-5.07, -2.35, 22.71], [-3.63, -5.42, 23.34], [-5.14, -4.87, 24.25], [-5.07, -2.1, 24.43], [-3.63, -1.09, 24.7], [-5.11, -6.38, 25.18], [-5.06, -3.55, 25.21], [-3.63, -7.0, 24.63], [-2.18, -0.23, 7.78], [-6.53, -3.8, 7.61], [-0.73, -1.03, 7.72], [-2.18, -6.21, 7.91], [-6.53, -5.27, 8.31], [-0.73, -2.59, 8.68], [-2.18, -2.32, 9.63], [-6.53, -5.25, 10.07], [-2.18, -5.19, 11.01], [-2.18, -2.2, 11.37], [-0.73, -1.36, 11.81], [-2.18, -6.58, 12.03], [-2.18, -3.79, 12.03], [-6.53, -7.38, 12.52], [-2.18, -4.01, 13.76], [-0.73, -0.0, 14.24], [-6.53, -4.82, 14.26], [-2.18, -2.43, 14.46], [-0.73, -1.59, 14.91], [-6.53, -6.22, 15.28], [-2.18, -6.19, 16.23], [-0.73, -1.41, 16.63], [-2.18, -1.38, 17.58], [-2.18, -6.0, 17.95], [-6.53, -5.17, 18.4], [-2.18, -2.78, 18.6], [-2.18, -7.6, 18.62], [-0.73, -3.58, 19.1], [-2.18, -0.22, 20.34], [-6.53, -3.81, 20.79], [-0.73, -1.02, 20.79], [-2.17, -6.25, 21.1], [-6.53, -5.37, 21.52], [-0.72, -2.42, 21.8], [-2.18, -2.35, 22.71], [-6.53, -5.07, 23.22], [-2.11, -4.87, 24.25], [-2.19, -2.1, 24.43], [-0.73, -1.18, 24.75], [-2.15, -6.38, 25.19], [-2.21, -3.55, 25.21], [-6.53, -7.22, 25.47], [-5.08, -7.83, 7.78], [-3.63, -11.4, 7.61], [-3.63, -8.63, 7.72], [-5.08, -13.8, 7.91], [-3.63, -12.86, 8.31], [-3.63, -10.19, 8.68], [-5.08, -9.92, 9.63], [-3.63, -12.85, 10.07], [-5.08, -12.78, 11.01], [-5.08, -9.79, 11.37], [-3.63, -8.96, 11.81], [-5.08, -14.18, 12.03], [-5.08, -11.39, 12.03], [-3.63, -14.98, 12.52], [-5.08, -11.61, 13.76], [-3.63, -7.6, 14.24], [-3.63, -12.42, 14.26], [-5.08, -10.03, 14.46], [-3.63, -9.19, 14.91], [-3.63, -13.82, 15.28], [-5.08, -13.79, 16.23], [-3.63, -9.0, 16.63], [-5.08, -8.97, 17.58], [-5.08, -13.6, 17.95], [-3.63, -12.77, 18.4], [-5.08, -10.37, 18.6], [-5.08, -15.19, 18.62], [-3.63, -11.18, 19.1], [-5.08, -7.81, 20.34], [-3.63, -11.4, 20.81], [-3.63, -8.61, 20.82], [-5.07, -13.85, 21.11], [-3.63, -12.97, 21.53], [-3.63, -10.0, 21.84], [-5.1, -9.92, 22.75], [-3.63, -12.68, 23.24], [-5.0, -12.49, 24.3], [-5.08, -9.7, 24.49], [-3.63, -8.69, 24.71], [-5.04, -13.99, 25.25], [-5.07, -11.16, 25.25], [-3.63, -14.88, 25.46], [-2.18, -7.83, 7.78], [-6.53, -11.4, 7.61], [-6.53, -8.63, 7.72], [-7.98, -13.8, 7.91], [-6.53, -12.86, 8.31], [-6.53, -10.19, 8.68], [-2.18, -9.92, 9.63], [-6.53, -12.85, 10.07], [-7.98, -12.78, 11.01], [-2.18, -9.79, 11.37], [-6.53, -8.96, 11.81], [-7.98, -14.18, 12.03], [-2.18, -11.39, 12.03], [-6.53, -14.98, 12.52], [-7.98, -11.61, 13.76], [-6.53, -7.6, 14.24], [-6.53, -12.42, 14.26], [-2.18, -10.03, 14.46], [-6.53, -9.19, 14.91], [-6.53, -13.82, 15.28], [-7.98, -13.79, 16.23], [-6.53, -9.0, 16.63], [-2.18, -8.97, 17.58], [-7.98, -13.6, 17.95], [-6.53, -12.77, 18.4], [-2.18, -10.37, 18.6], [-7.98, -15.19, 18.62], [-6.53, -11.18, 19.1], [-2.18, -7.81, 20.34], [-6.53, -11.44, 20.85], [-6.53, -8.63, 20.78], [-7.99, -13.85, 21.11], [-6.53, -13.03, 21.55], [-6.53, -10.0, 21.82], [-2.16, -9.92, 22.75], [-6.53, -13.03, 23.39], [-8.06, -12.49, 24.3], [-2.18, -9.7, 24.49], [-6.53, -8.79, 24.92], [-8.02, -13.99, 25.24], [-2.2, -11.16, 25.25], [-6.53, -14.6, 24.68], [-0.73, -3.71, 48.39], [-0.74, -0.65, 47.12], [-5.09, -2.18, 45.68], [-2.19, -2.19, 45.67], [-0.74, -3.7, 44.23], [-0.74, -0.67, 43.03], [-0.74, -3.71, 40.78], [-0.73, -0.66, 39.6], [-5.09, -2.19, 38.16], [-2.19, -2.19, 38.16], [-0.74, -3.71, 36.72], [-0.74, -0.67, 35.53], [-0.74, -3.71, 33.28], [-0.74, -0.64, 32.16], [-5.13, -2.12, 30.6], [-2.12, -2.13, 30.59], [-0.8, -3.73, 29.18], [-0.73, -0.37, 27.8], [-3.64, -6.75, 48.39], [-3.65, -3.69, 47.12], [-2.18, -5.22, 45.68], [-5.09, -5.23, 45.67], [-3.64, -6.74, 44.23], [-3.64, -3.71, 43.03], [-3.64, -6.75, 40.78], [-3.64, -3.7, 39.6], [-2.19, -5.23, 38.16], [-5.09, -5.23, 38.16], [-3.64, -6.75, 36.72], [-3.64, -3.71, 35.53], [-3.64, -6.75, 33.28], [-3.68, -3.7, 32.03], [-2.11, -5.27, 30.62], [-5.14, -5.28, 30.64], [-3.65, -6.8, 29.34], [-3.63, -3.78, 28.16], [-3.64, -12.83, 48.39], [-3.65, -9.76, 47.12], [-2.18, -11.3, 45.68], [-5.09, -11.3, 45.67], [-3.64, -12.82, 44.23], [-3.64, -9.79, 43.03], [-3.64, -12.83, 40.78], [-3.64, -9.78, 39.6], [-2.19, -11.31, 38.16], [-5.09, -11.31, 38.16], [-3.64, -12.82, 36.72], [-3.64, -9.79, 35.53], [-3.64, -12.83, 33.28], [-3.64, -9.75, 32.16], [-2.19, -11.3, 30.71], [-5.08, -11.3, 30.71], [-3.64, -12.62, 29.17], [-3.63, -9.78, 28.07], [-6.54, -9.79, 48.39], [-6.55, -6.73, 47.12], [-5.09, -8.26, 45.68], [-2.19, -8.26, 45.67], [-6.54, -9.78, 44.23], [-6.54, -6.75, 43.03], [-6.54, -9.79, 40.78], [-6.54, -6.74, 39.6], [-5.09, -8.27, 38.16], [-2.19, -8.27, 38.16], [-6.54, -9.78, 36.72], [-6.54, -6.75, 35.53], [-6.54, -9.79, 33.28], [-6.54, -6.77, 32.19], [-5.1, -8.24, 30.68], [-2.18, -8.23, 30.68], [-6.55, -9.95, 29.21], [-6.54, -7.02, 27.91], [-3.64, -0.68, 48.39], [-6.55, -12.8, 47.12], [-5.09, -14.34, 45.68], [-7.99, -14.34, 45.67], [-3.64, -0.66, 44.23], [-6.54, -12.82, 43.03], [-3.64, -0.67, 40.78], [-6.54, -12.82, 39.6], [-5.09, -14.34, 38.16], [-7.99, -14.34, 38.16], [-3.64, -0.67, 36.72], [-6.54, -12.82, 35.53], [-3.64, -0.67, 33.28], [-6.54, -12.86, 32.15], [-5.09, -14.39, 30.65], [-8.0, -14.39, 30.65], [-3.65, -0.6, 29.32], [-6.54, -12.78, 28.1]], "relaxed_positions_A": [[-5.08, -0.23, 7.78], [-3.63, -3.8, 7.61], [-3.63, -1.03, 7.72], [-5.08, -6.21, 7.91], [-3.63, -5.27, 8.31], [-3.63, -2.59, 8.68], [-5.08, -2.32, 9.63], [-3.63, -5.25, 10.07], [-5.08, -5.19, 11.01], [-5.08, -2.2, 11.37], [-3.63, -1.36, 11.81], [-5.08, -6.58, 12.03], [-5.08, -3.79, 12.03], [-3.63, -7.38, 12.52], [-5.08, -4.01, 13.76], [-3.63, 0.0, 14.24], [-3.63, -4.82, 14.26], [-5.08, -2.43, 14.46], [-3.63, -1.59, 14.91], [-3.63, -6.22, 15.28], [-5.08, -6.19, 16.23], [-3.63, -1.41, 16.63], [-5.08, -1.38, 17.58], [-5.08, -6.0, 17.95], [-3.63, -5.17, 18.4], [-5.08, -2.78, 18.6], [-5.08, -7.6, 18.62], [-3.63, -3.58, 19.1], [-5.08, -0.22, 20.34], [-3.63, -3.84, 20.84], [-3.63, -1.02, 20.79], [-5.09, -6.25, 21.09], [-3.63, -5.43, 21.54], [-3.63, -2.41, 21.81], [-5.08, -2.35, 22.72], [-3.63, -5.42, 23.35], [-5.14, -4.86, 24.27], [-5.07, -2.12, 24.45], [-3.63, -1.1, 24.7], [-5.1, -6.38, 25.2], [-5.06, -3.56, 25.23], [-3.63, -7.01, 24.64], [-2.18, -0.23, 7.78], [-6.53, -3.8, 7.61], [-0.73, -1.03, 7.72], [-2.18, -6.21, 7.91], [-6.53, -5.27, 8.31], [-0.73, -2.59, 8.68], [-2.18, -2.32, 9.63], [-6.53, -5.25, 10.07], [-2.18, -5.19, 11.01], [-2.18, -2.2, 11.37], [-0.73, -1.36, 11.81], [-2.18, -6.58, 12.03], [-2.18, -3.79, 12.03], [-6.53, -7.38, 12.52], [-2.18, -4.01, 13.76], [-0.73, 0.0, 14.24], [-6.53, -4.82, 14.26], [-2.18, -2.43, 14.46], [-0.73, -1.59, 14.91], [-6.53, -6.22, 15.28], [-2.18, -6.19, 16.23], [-0.73, -1.41, 16.63], [-2.18, -1.38, 17.58], [-2.18, -6.0, 17.95], [-6.53, -5.17, 18.4], [-2.18, -2.78, 18.6], [-2.18, -7.6, 18.62], [-0.73, -3.58, 19.1], [-2.18, -0.22, 20.34], [-6.53, -3.81, 20.8], [-0.73, -1.03, 20.79], [-2.17, -6.25, 21.09], [-6.53, -5.37, 21.53], [-0.73, -2.42, 21.81], [-2.18, -2.35, 22.72], [-6.53, -5.07, 23.23], [-2.12, -4.86, 24.27], [-2.18, -2.12, 24.45], [-0.73, -1.19, 24.76], [-2.15, -6.38, 25.2], [-2.2, -3.56, 25.23], [-6.53, -7.22, 25.46], [-5.08, -7.83, 7.78], [-3.63, -11.4, 7.61], [-3.63, -8.63, 7.72], [-5.08, -13.8, 7.91], [-3.63, -12.86, 8.31], [-3.63, -10.19, 8.68], [-5.08, -9.92, 9.63], [-3.63, -12.85, 10.07], [-5.08, -12.78, 11.01], [-5.08, -9.79, 11.37], [-3.63, -8.96, 11.81], [-5.08, -14.18, 12.03], [-5.08, -11.39, 12.03], [-3.63, -14.98, 12.52], [-5.08, -11.61, 13.76], [-3.63, -7.6, 14.24], [-3.63, -12.42, 14.26], [-5.08, -10.03, 14.46], [-3.63, -9.19, 14.91], [-3.63, -13.82, 15.28], [-5.08, -13.79, 16.23], [-3.63, -9.0, 16.63], [-5.08, -8.97, 17.58], [-5.08, -13.6, 17.95], [-3.63, -12.77, 18.4], [-5.08, -10.37, 18.6], [-5.08, -15.19, 18.62], [-3.63, -11.18, 19.1], [-5.08, -7.81, 20.34], [-3.63, -11.4, 20.81], [-3.63, -8.62, 20.81], [-5.08, -13.85, 21.11], [-3.63, -12.97, 21.54], [-3.63, -10.0, 21.84], [-5.09, -9.92, 22.76], [-3.63, -12.69, 23.25], [-5.01, -12.48, 24.31], [-5.08, -9.71, 24.5], [-3.63, -8.69, 24.71], [-5.05, -14.0, 25.26], [-5.07, -11.17, 25.25], [-3.63, -14.88, 25.44], [-2.18, -7.83, 7.78], [-6.53, -11.4, 7.61], [-6.53, -8.63, 7.72], [-7.98, -13.8, 7.91], [-6.53, -12.86, 8.31], [-6.53, -10.19, 8.68], [-2.18, -9.92, 9.63], [-6.53, -12.85, 10.07], [-7.98, -12.78, 11.01], [-2.18, -9.79, 11.37], [-6.53, -8.96, 11.81], [-7.98, -14.18, 12.03], [-2.18, -11.39, 12.03], [-6.53, -14.98, 12.52], [-7.98, -11.61, 13.76], [-6.53, -7.6, 14.24], [-6.53, -12.42, 14.26], [-2.18, -10.03, 14.46], [-6.53, -9.19, 14.91], [-6.53, -13.82, 15.28], [-7.98, -13.79, 16.23], [-6.53, -9.0, 16.63], [-2.18, -8.97, 17.58], [-7.98, -13.6, 17.95], [-6.53, -12.77, 18.4], [-2.18, -10.37, 18.6], [-7.98, -15.19, 18.62], [-6.53, -11.18, 19.1], [-2.18, -7.81, 20.34], [-6.53, -11.44, 20.85], [-6.53, -8.63, 20.78], [-7.99, -13.85, 21.11], [-6.53, -13.03, 21.56], [-6.53, -10.0, 21.83], [-2.16, -9.92, 22.76], [-6.53, -13.04, 23.39], [-8.05, -12.48, 24.31], [-2.18, -9.71, 24.5], [-6.53, -8.79, 24.93], [-8.02, -14.0, 25.26], [-2.18, -11.17, 25.25], [-6.53, -14.61, 24.68], [-0.73, -3.69, 48.35], [-0.74, -0.63, 47.08], [-5.09, -2.16, 45.63], [-2.18, -2.17, 45.62], [-0.73, -3.68, 44.18], [-0.73, -0.65, 42.98], [-0.73, -3.69, 40.74], [-0.73, -0.64, 39.55], [-5.09, -2.17, 38.11], [-2.19, -2.17, 38.11], [-0.73, -3.69, 36.67], [-0.73, -0.65, 35.48], [-0.73, -3.69, 33.23], [-0.73, -0.66, 32.11], [-5.15, -2.1, 30.56], [-2.12, -2.1, 30.56], [-0.75, -3.7, 29.05], [-0.73, -0.4, 27.83], [-3.63, -6.73, 48.35], [-3.65, -3.66, 47.08], [-2.18, -5.2, 45.63], [-5.09, -5.2, 45.62], [-3.64, -6.72, 44.18], [-3.64, -3.69, 42.98], [-3.64, -6.73, 40.74], [-3.64, -3.68, 39.55], [-2.19, -5.21, 38.11], [-5.09, -5.21, 38.11], [-3.64, -6.72, 36.67], [-3.64, -3.69, 35.48], [-3.64, -6.73, 33.23], [-3.65, -3.7, 31.89], [-2.11, -5.27, 30.58], [-5.16, -5.27, 30.58], [-3.64, -6.81, 29.29], [-3.64, -3.71, 28.18], [-3.63, -12.81, 48.35], [-3.65, -9.74, 47.08], [-2.18, -11.28, 45.63], [-5.09, -11.28, 45.62], [-3.64, -12.8, 44.18], [-3.64, -9.76, 42.98], [-3.64, -12.8, 40.74], [-3.64, -9.76, 39.55], [-2.19, -11.28, 38.11], [-5.09, -11.28, 38.11], [-3.64, -12.8, 36.67], [-3.64, -9.76, 35.48], [-3.64, -12.8, 33.23], [-3.64, -9.73, 32.1], [-2.19, -11.28, 30.68], [-5.08, -11.28, 30.68], [-3.63, -12.66, 29.18], [-3.64, -9.74, 28.07], [-6.54, -9.77, 48.35], [-6.55, -6.7, 47.08], [-5.09, -8.24, 45.63], [-2.18, -8.24, 45.62], [-6.54, -9.76, 44.18], [-6.54, -6.73, 42.98], [-6.54, -9.77, 40.74], [-6.54, -6.72, 39.55], [-5.09, -8.25, 38.11], [-2.19, -8.25, 38.11], [-6.54, -9.76, 36.67], [-6.54, -6.73, 35.48], [-6.54, -9.77, 33.23], [-6.54, -6.74, 32.11], [-5.1, -8.22, 30.65], [-2.18, -8.21, 30.65], [-6.55, -9.94, 29.17], [-6.54, -6.98, 27.93], [-3.63, -0.65, 48.35], [-6.55, -12.78, 47.08], [-5.09, -14.32, 45.63], [-7.99, -14.32, 45.62], [-3.64, -0.64, 44.18], [-6.54, -12.8, 42.98], [-3.64, -0.65, 40.74], [-6.54, -12.8, 39.55], [-5.09, -14.32, 38.11], [-7.99, -14.32, 38.11], [-3.64, -0.65, 36.67], [-6.54, -12.8, 35.48], [-3.64, -0.65, 33.23], [-6.54, -12.83, 32.1], [-5.08, -14.37, 30.63], [-8.0, -14.37, 30.64], [-3.64, -0.57, 29.28], [-6.54, -12.78, 28.1]], "largest_force_eV_per_A": 0.043}, "notes_on_the_results": {"warnings": ["The slab of Si₃N₄ carries a field, by which its levels are put 0.14 eV higher at the interface than in its middle. The values are less sure for that.", "Alone, the slab of Si₃N₄ has states deep in its gap, as a face that isn't fully reconstructed does. Its bare levels, the dipole and the work may therefore be far from a real surface's, and so may the line-up where the crystals hardly bond.", "The comparison with measurements had no search of the whole zone, and took every spin–orbit shift from r²SCAN, so it doesn't test how the edges of PbBrF are found here."]}, "run_times": ["structure search with the learned potential PET-MAD and D3 (258 atoms): 1,002 s on 16 vCPUs (AMD EPYC).", "r²SCAN+rVV10 potentials and edges of a bulk crystal in our DFT code, 2 runs (6 to 14 atoms): 6 to 7 s each on 16 vCPUs (AMD EPYC).", "HSE06 band edges of a bulk crystal in our DFT code, 2 runs (6 to 14 atoms): 7 to 12 s each on 16 vCPUs (AMD EPYC).", "r²SCAN+rVV10 relaxation of a slab in our DFT code, 3 runs (90 to 258 atoms): 96 to 3,194 s each on 16 vCPUs (AMD EPYC, Intel Xeon).", "r²SCAN+rVV10 single point of a slab in our DFT code, 3 runs (90 to 258 atoms): 65 to 352 s each on 16 vCPUs (Intel Xeon).", "HSE06 band edges of Si₃N₄, at listed points and over the zone, in our DFT code (14 atoms): 13 s on 16 vCPUs (Intel Xeon).", "HSE06 band edges of PbBrF, at listed points and over the zone, in our DFT code (6 atoms): 11 s on 16 vCPUs (AMD EPYC).", "HSE06 band edges of PbBrF over the zone, without and with spin–orbit coupling, each started from r²SCAN, in our DFT code (6 atoms): 114 s on 16 vCPUs (Intel Xeon)."]}